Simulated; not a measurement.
{"formula": "Fr2NaRhF6", "space_group": "Fm-3m", "property": "elastic stiffness", "method": {"name": "r²SCAN, from the stresses under strains of about 1% with the atoms relaxed, at 0 K", "program": "dft", "known_error": "In our tests of r²SCAN on semiconductors and insulators without moments, the bulk modulus was typically 6% from the measured one (167 crystals), and the shear modulus 4%, mostly too high (57)."}, "notes": ["The constants are the independent ones, in Voigt's notation.", "The first three moduli are a polycrystal's, as Hill's means of Reuss's and Voigt's bounds, and they give the sound speeds and the Debye temperature. The hydrostatic bulk modulus is a single crystal's, in the limit of zero pressure. The minimum conductivity is Cahill's estimate of what vibrations alone would carry in the same solid fully disordered, at high temperature, and isn't the crystal's.", "An elastically stable crystal can still have unstable vibrations.", "The values leave out spin–orbit coupling.", "The remaining notes are on the crystal's structure and ground state.", "Nearly all the compounds of Fr from which the hull is built are copies of like elements' compounds, so a missing competing phase is likelier than usual.", "In our tests on compounds of Rh, Ir, Pd, Pt or Au with oxygen or a halogen, the gap in r²SCAN was typically 30 to 50% narrower than HSE06's, which may itself be too wide.", "With spin–orbit coupling a gap in r²SCAN is usually too narrow, so it needn't be nearer the real one than the gap without."], "structure": {"cell": {"a": 8.871}, "sites": [["Fr", "8c", 0.25, 0.25, 0.25], ["Na", "4a", 0, 0, 0], ["Rh", "4b", 0.5, 0.5, 0.5], ["F", "24e", 0.2738, 0, 0]], "relaxed_in": "r²SCAN", "starting_structure": "a guess, made by putting other elements into another crystal's structure, with its cell estimated from like compounds, by learned potentials and a fit to DFT's volumes"}, "values": {"bulk_modulus_GPa": 41.0, "shear_modulus_GPa": 18.2, "young_modulus_GPa": 47.5, "poisson_ratio": 0.31, "elastically_stable": true, "elastic_constants_GPa": {"C11": 56.8, "C12": 33.1, "C44": 24.3}, "density_g_per_cm3": 6.53, "hydrostatic_bulk_modulus_GPa": 41.0, "bulk_modulus_bounds_GPa": [41.0, 41.0], "shear_modulus_bounds_GPa": [17.0, 19.3], "universal_anisotropy_index": 0.67, "bulk_over_shear_modulus": 2.25, "young_moduli_along_x_y_z_GPa": [32.4, 32.4, 32.4], "linear_compressibilities_along_x_y_z_per_TPa": [8.13, 8.13, 8.13], "longitudinal_sound_speed_km_per_s": 3.16, "transverse_sound_speed_km_per_s": 1.67, "mean_sound_speed_km_per_s": 1.87, "debye_temperature_K": 214, "minimum_lattice_thermal_conductivity_W_per_m_K": 0.54}, "ground_state": {"method": "r²SCAN", "program": "dft", "energy_above_hull_meV_per_atom": 0, "magnetic_order": "none"}, "run_times": {"this_property": ["r²SCAN relaxation in a fixed cell for the elastic constants, 3 runs (10 atoms, 5×5×5 k-mesh): from 17 s (2 steps) to 79 s (5 steps) on 4 vCPUs (Intel Xeon), summing to 2.7 min."]}}